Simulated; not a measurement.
{"material": "Amm2 BaTiO₃(010) on P4/nmm SnO(001)", "family": "junctions of semiconductors and insulators", "design": {"substrate": "SnO", "film": "BaTiO3 Amm2", "fit": 1}, "method": "One abrupt interface between two stoichiometric slabs in vacuum, at 0 K, with the film strained to the substrate. Indices are on the axes of each space group's standard setting. Each crystal was relaxed beforehand in r²SCAN+rVV10 in VASP. The learned potential PET-MAD ranked its faces and endings, and with D3 chose the arrangement, and but for magnetic metals and some other magnets set the film's thinning and inner displacements and each slab's far face, which DFT holds as they are. r²SCAN+rVV10 in our DFT code (PAW, 480 eV, dipole correction) relaxed up to 6 Å on each side of the interface, and the same atoms of each slab alone, for up to three pairs of endings. The values are those of the pair with the highest work of separation less the cost of its two cuts, which is the potential's less what the bare slabs gain in DFT. Band edges are those of the unstrained bulk crystals in HSE06, plus any spin–orbit shift from r²SCAN in VASP, lined up by the atoms' potentials in each slab's middle, and followed to the interface along any field there.", "check_against_measurements": {"summary": "The valence offsets were compared with published measurements on 103 pairs, whatever face was measured, and the conduction offsets on 40, many of them derived from measured gaps. They were 0.91 and 0.93 eV off (root mean square). Half of the valence offsets were within 0.38 eV, but 19 missed by over 1 eV, and the worst by 3.9 eV. Sorted afterwards, those with a face that is said to be made neutral by a partly filled plane, or with a warning of a field, did no better than predicting no change, and those with a gap of over 6 eV were about 1.2 eV off. The work and the dipole are unchecked. About a fifth of the library was added after this comparison: most of its magnets, ordered alloys and semimetals, every crystal of over 24 atoms, and those with Pr, Nd or a noble gas.", "properties": {"valence offset": {"bar": "missed, with a mean error in a change of 0.92 eV, against a bar of 0.35 and 1.76 for predicting no change", "least_change_taken_as_resolved": "0.95 eV"}, "conduction offset": {"bar": "missed, with a mean error in a change of 0.70 eV, against a bar of 0.35 and 1.42 for predicting no change", "least_change_taken_as_resolved": "0.95 eV"}}}, "warnings": ["Nothing tests how far the two crystals would react in time, or whether this interface could be grown. Other faces, endings or oxygen contents can give very different values."], "caution": "Some of these results are doubtful; see the notes after them.", "substrate": {"formula": "SnO", "space_group": "P4/nmm", "lattice_lengths_A": [3.797, 3.797, 4.771], "face": "(001)", "cells_in_the_ending": 1, "outer_planes_before_relaxing": "Sn, O₂ at 1.2 Å, Sn at 2.3 Å", "on_the_relaxed_bare_face": "each element's outermost atom lies at a depth of 0.0 Å for Sn and 1.2 Å for O", "hse06_gap_eV": 0.24, "r2scan_rvv10_gap_without_spin_orbit_coupling_eV": -0.01, "spin_orbit_coupling_included": true, "bare_ionisation_energy_eV": 4.37, "bare_electron_affinity_eV": 4.13}, "film": {"formula": "BaTiO3", "space_group": "Amm2", "lattice_lengths_A": [3.972, 5.668, 5.683], "face": "(010)", "cells_in_the_ending": 1, "outer_planes_before_relaxing": "O, BaTiO at 1.4 Å, O₂ at 2.8 Å (the cut goes through a plane of O₂, and leaves it partly filled, with O)", "on_the_relaxed_bare_face": "each element's outermost atom lies at a depth of 0.0 Å for O, 1.1 Å for Ba and 1.2 Å for Ti", "note": "The lattice lengths are the unstrained crystal's, and the bare levels the strained film's.", "hse06_gap_eV": 3.52, "r2scan_rvv10_gap_without_spin_orbit_coupling_eV": 2.44, "spin_orbit_coupling_included": true, "bare_ionisation_energy_eV": 7.14, "bare_electron_affinity_eV": 3.62}, "fit": "2 cells of BaTiO₃(010) on 3 of SnO(001), with [100] along [100], in 43.3 Å² and 130 atoms; the film is strained by +0.2% and −4.4% in the plane and +2.4% along its normal", "values": {"valence_offset_eV": -3.01, "conduction_offset_eV": 0.27, "work_of_separation_J_per_m2": 0.37, "shortest_distance_across_A": 3.27, "interface_dipole_eV": -0.24, "alignment": "straddling (type I), with the lower conduction edge in SnO and the higher valence edge in SnO"}, "standard_errors": {"valence_offset_eV": 0.2, "conduction_offset_eV": 0.2, "interface_dipole_eV": 0.2}, "definitions": {"valence_offset_eV": "The film's valence edge less the substrate's.", "conduction_offset_eV": "The film's conduction edge less the substrate's.", "work_of_separation_J_per_m2": "The energy to part the interface into two relaxed slabs, with the film still strained.", "shortest_distance_across_A": "The shortest distance between an atom of the substrate and one of the film.", "interface_dipole_eV": "How far joining raises the film's levels against the substrate's, from where a common vacuum level puts them.", "standard_errors": "Rough allowances for tied endings, a field in a slab, charge in r²SCAN's bands or a semimetal's gap on the k-mesh. They aren't statistical, and leave out the method's own error."}, "search": ["the learned potential PET-MAD, with D3's dispersion, relaxed 32 placings, and has a work of separation of 0.41 J/m² for this one", "SnO ends, before relaxing and in one cell of its face, in Sn, O₂ at 1.2 Å, Sn at 2.3 Å", "BaTiO₃ ends, before relaxing and in one cell of its face, in O, BaTiO at 1.4 Å, O₂ at 2.8 Å (the cut goes through a plane of O₂, and leaves it partly filled, with O)"], "other_endings": [], "bonding": "shortest distance across 3.27 Å (O–Sn, the film's atom first); contacts within 1.17 times their covalent radii and 0.7 Å of both atoms' shortest: Ba–Sn 4.6 per nm² at 3.68–3.94 Å", "structure": {"cell_A": [[3.797, 0.0, 0.0], [0.0, 11.392, 0.0], [0.0, 0.0, 57.6]], "symbols": "Sn O O Sn Sn O O Sn Sn O O Sn Sn O O Sn Sn O O Sn Sn O O Sn Sn O O Sn Sn O O Sn Sn O O Sn Sn O O Sn Sn O O Sn Sn O O Sn Sn O O Sn Sn O O Sn Sn O O Sn O Ba Ti O O O Ba Ti O O O Ba Ti O O O Ba Ti O O O Ba Ti O O O Ba Ti O O O Ba Ti O O O Ba Ti O O O Ba Ti O O O Ba Ti O O O Ba Ti O O O Ba Ti O O O Ba Ti O O O Ba Ti O O", "substrate_atoms": 60, "positions_from_the_learned_potential_A": [[3.79, 1.9, 6.82], [3.79, 0.0, 7.98], [1.89, 1.9, 7.98], [1.89, 0.0, 9.13], [0.0, 1.9, 11.73], [0.0, 0.0, 12.88], [1.9, 1.9, 12.88], [1.9, 0.0, 14.03], [0.0, 1.9, 16.5], [0.0, 0.0, 17.65], [1.9, 1.9, 17.65], [1.9, 0.0, 18.8], [0.0, 1.9, 21.27], [0.0, 0.0, 22.42], [1.9, 1.9, 22.42], [1.9, 0.0, 23.57], [0.01, 1.87, 26.31], [0.01, 0.01, 27.51], [1.91, 1.89, 27.49], [1.91, 11.38, 28.61], [3.79, 5.7, 6.82], [3.79, 3.8, 7.98], [1.89, 5.7, 7.98], [1.89, 3.8, 9.13], [0.0, 5.7, 11.73], [0.0, 3.8, 12.88], [1.9, 5.7, 12.88], [1.9, 3.8, 14.03], [0.0, 5.7, 16.5], [0.0, 3.8, 17.65], [1.9, 5.7, 17.65], [1.9, 3.8, 18.8], [0.0, 5.7, 21.27], [0.0, 3.8, 22.42], [1.9, 5.7, 22.42], [1.9, 3.8, 23.57], [0.01, 5.71, 26.12], [0.01, 3.81, 27.35], [1.91, 5.67, 27.22], [1.91, 3.88, 28.48], [3.79, 9.5, 6.82], [3.79, 7.6, 7.98], [1.89, 9.5, 7.98], [1.89, 7.6, 9.13], [0.0, 9.49, 11.73], [0.0, 7.59, 12.88], [1.9, 9.49, 12.88], [1.9, 7.59, 14.03], [0.0, 9.49, 16.5], [0.0, 7.59, 17.65], [1.9, 9.49, 17.65], [1.9, 7.59, 18.8], [0.0, 9.49, 21.27], [0.0, 7.59, 22.42], [1.9, 9.49, 22.42], [1.9, 7.59, 23.57], [0.01, 9.5, 26.28], [0.01, 7.57, 27.31], [1.91, 9.51, 27.44], [1.91, 7.53, 28.52], [0.02, 2.57, 50.78], [1.92, 3.99, 49.69], [0.02, 1.36, 49.54], [1.92, 0.9, 49.67], [0.02, 2.49, 48.11], [0.02, 10.97, 48.12], [1.92, 1.13, 46.65], [0.02, 9.79, 46.71], [1.92, 3.86, 46.69], [0.02, 11.0, 45.28], [0.02, 2.45, 45.2], [1.92, 4.0, 43.79], [0.02, 1.25, 43.79], [1.92, 1.01, 43.79], [0.02, 2.45, 42.38], [0.02, 11.0, 42.29], [1.92, 1.15, 40.88], [0.02, 9.79, 40.88], [1.92, 3.86, 40.88], [0.02, 11.0, 39.47], [0.02, 2.45, 39.39], [1.92, 4.0, 37.98], [0.02, 1.25, 37.98], [1.92, 1.01, 37.98], [0.02, 2.47, 36.59], [0.02, 11.03, 36.46], [1.92, 1.15, 35.12], [0.02, 9.8, 35.06], [1.92, 3.87, 35.08], [0.02, 10.97, 33.64], [0.02, 2.51, 33.66], [1.92, 3.97, 32.09], [0.02, 1.34, 32.27], [1.92, 0.92, 32.2], [0.02, 2.49, 30.96], [0.02, 8.27, 50.78], [1.92, 9.69, 49.69], [0.02, 7.06, 49.54], [1.92, 6.59, 49.67], [0.02, 8.18, 48.11], [0.02, 5.28, 48.12], [1.92, 6.83, 46.65], [0.02, 4.09, 46.71], [1.92, 9.55, 46.69], [0.02, 5.3, 45.28], [0.02, 8.15, 45.2], [1.92, 9.7, 43.79], [0.02, 6.95, 43.79], [1.92, 6.71, 43.79], [0.02, 8.15, 42.38], [0.02, 5.3, 42.29], [1.92, 6.85, 40.88], [0.02, 4.1, 40.88], [1.92, 9.56, 40.88], [0.02, 5.3, 39.47], [0.02, 8.15, 39.39], [1.92, 9.7, 37.98], [0.02, 6.95, 37.98], [1.92, 6.71, 37.98], [0.02, 8.17, 36.59], [0.02, 5.34, 36.46], [1.92, 6.84, 35.11], [0.02, 4.11, 35.06], [1.92, 9.55, 35.07], [0.02, 5.29, 33.63], [0.02, 8.18, 33.64], [1.92, 9.71, 32.06], [0.02, 7.06, 32.23], [1.92, 6.6, 32.09], [0.02, 8.28, 30.98]], "relaxed_positions_A": [[3.79, 1.9, 6.82], [3.79, 0.0, 7.98], [1.89, 1.9, 7.98], [1.89, 0.0, 9.13], [0.0, 1.9, 11.73], [0.0, 0.0, 12.88], [1.9, 1.9, 12.88], [1.9, 0.0, 14.03], [0.0, 1.9, 16.5], [0.0, 0.0, 17.65], [1.9, 1.9, 17.65], [1.9, 0.0, 18.8], [0.0, 1.9, 21.27], [0.0, 0.0, 22.42], [1.9, 1.9, 22.42], [1.9, 0.0, 23.57], [0.0, 1.87, 26.21], [0.0, -0.01, 27.38], [1.9, 1.88, 27.4], [1.9, 11.36, 28.5], [3.79, 5.7, 6.82], [3.79, 3.8, 7.98], [1.89, 5.7, 7.98], [1.89, 3.8, 9.13], [0.0, 5.7, 11.73], [0.0, 3.8, 12.88], [1.9, 5.7, 12.88], [1.9, 3.8, 14.03], [0.0, 5.7, 16.5], [0.0, 3.8, 17.65], [1.9, 5.7, 17.65], [1.9, 3.8, 18.8], [0.0, 5.7, 21.27], [0.0, 3.8, 22.42], [1.9, 5.7, 22.42], [1.9, 3.8, 23.57], [0.01, 5.68, 26.04], [0.01, 3.79, 27.27], [1.9, 5.66, 27.14], [1.9, 3.86, 28.41], [3.79, 9.5, 6.82], [3.79, 7.6, 7.98], [1.89, 9.5, 7.98], [1.89, 7.6, 9.13], [0.0, 9.49, 11.73], [0.0, 7.59, 12.88], [1.9, 9.49, 12.88], [1.9, 7.59, 14.03], [0.0, 9.49, 16.5], [0.0, 7.59, 17.65], [1.9, 9.49, 17.65], [1.9, 7.59, 18.8], [0.0, 9.49, 21.27], [0.0, 7.59, 22.42], [1.9, 9.49, 22.42], [1.9, 7.59, 23.57], [0.0, 9.49, 26.15], [0.01, 7.57, 27.21], [1.9, 9.49, 27.31], [1.9, 7.53, 28.41], [0.02, 2.58, 50.77], [1.92, 4.0, 49.67], [0.02, 1.37, 49.52], [1.92, 0.9, 49.65], [0.02, 2.5, 48.1], [0.02, 10.98, 48.11], [1.92, 1.14, 46.64], [0.02, 9.79, 46.69], [1.92, 3.86, 46.67], [0.02, 11.01, 45.26], [0.02, 2.46, 45.18], [1.92, 4.01, 43.77], [0.02, 1.26, 43.77], [1.92, 1.02, 43.77], [0.02, 2.46, 42.36], [0.02, 11.0, 42.28], [1.92, 1.16, 40.87], [0.02, 9.8, 40.87], [1.92, 3.87, 40.87], [0.02, 11.01, 39.46], [0.02, 2.46, 39.38], [1.92, 4.01, 37.97], [0.02, 1.26, 37.97], [1.92, 1.02, 37.96], [0.02, 2.48, 36.58], [0.02, 11.03, 36.45], [1.92, 1.15, 35.1], [0.02, 9.8, 35.06], [1.92, 3.88, 35.07], [0.02, 10.99, 33.63], [0.02, 2.52, 33.64], [1.92, 3.99, 32.09], [0.02, 1.36, 32.24], [1.92, 0.93, 32.18], [0.02, 2.52, 30.94], [0.02, 8.28, 50.77], [1.92, 9.7, 49.67], [0.02, 7.07, 49.52], [1.92, 6.6, 49.65], [0.02, 8.19, 48.1], [0.02, 5.28, 48.11], [1.92, 6.83, 46.64], [0.02, 4.1, 46.69], [1.92, 9.56, 46.67], [0.02, 5.31, 45.26], [0.02, 8.16, 45.18], [1.92, 9.7, 43.77], [0.02, 6.95, 43.77], [1.92, 6.72, 43.77], [0.02, 8.16, 42.36], [0.02, 5.31, 42.28], [1.92, 6.86, 40.87], [0.02, 4.11, 40.87], [1.92, 9.57, 40.87], [0.02, 5.31, 39.46], [0.02, 8.16, 39.38], [1.92, 9.7, 37.97], [0.02, 6.95, 37.97], [1.92, 6.72, 37.96], [0.02, 8.18, 36.58], [0.02, 5.34, 36.45], [1.92, 6.84, 35.09], [0.02, 4.11, 35.05], [1.92, 9.57, 35.06], [0.02, 5.3, 33.62], [0.02, 8.2, 33.64], [1.92, 9.72, 32.08], [0.02, 7.08, 32.22], [1.92, 6.61, 32.1], [0.02, 8.3, 30.97]], "largest_force_eV_per_A": 0.049}, "notes_on_the_results": {"warnings": ["r²SCAN all but closes SnO's gap, so its edges are less sure.", "In the slab of BaTiO₃, the elements' potentials have shifted from the bulk's by amounts that differ by 0.48 eV, and their mean places its edges.", "BaTiO₃'s bare levels, and so the dipole, are those of its partly filled plane, and may be far from a real surface's. So may the line-up, where the crystals hardly bond.", "In r²SCAN's narrower gaps the two crystals' bands overlap, so charge that passes between them may make the offsets too small."]}, "run_times": ["structure search with the learned potential PET-MAD and D3 (130 atoms): 335 s on 16 vCPUs (AMD EPYC).", "r²SCAN+rVV10 potentials and edges of a bulk crystal in our DFT code, 2 runs (4 to 5 atoms): 7 to 17 s each on 16 vCPUs (Intel Xeon).", "HSE06 band edges of a bulk crystal in our DFT code, 2 runs (4 to 5 atoms): 8 to 19 s each on 16 vCPUs (AMD EPYC, Intel Xeon).", "r²SCAN+rVV10 relaxation of a slab in our DFT code, 3 runs (60 to 130 atoms): 61 to 325 s each on 16 vCPUs (AMD EPYC, Intel Xeon).", "r²SCAN+rVV10 single point of a slab in our DFT code, 3 runs (60 to 130 atoms): 48 to 149 s each on 16 vCPUs (AMD EPYC, Intel Xeon)."]}